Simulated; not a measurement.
{"subject": "Diffusion of the Mo vacancy along the (103)[010] symmetric tilt boundary of MoSi2 (C11b)", "series": ["Vacancies, alone or with a guest, diffusing along the (103)[010] symmetric tilt boundary of MoSi2 (C11b), in which the moving element changes", "Diffusion of the Mo vacancy along grain boundaries of MoSi2 (C11b), in which the boundary changes"], "method": "Plane-wave PAW r²SCAN, at a cutoff of 450 eV, with no spin–orbit coupling, zero-point energy, tunnelling or entropy. The periodic cell has 180 sites and one defect, 10.1 Å from its images. Its size is fixed, as are the atoms at its second boundary, 12.1 Å away. The perfect crystal's cell has 81 sites, and meshes that are about as dense. The perfect crystal's lowest form was also relaxed in r²SCAN in a cell of 432 sites. That changes its lowest energy by +0.00 eV in r²SCAN, +0.00 eV in PBEsol and +0.00 eV in RPBE, and the segregation energies count from there. The perfect crystal's barriers are still the smaller cell's. A learned potential proposed the defect's forms and the hops between them, some of several atoms at once, within about 4.5 Å of the boundary. An optimiser of ours then relaxed on r²SCAN's forces the forms that might be lowest, and the forms and saddles of the lowest routes, aiming at 0.03 eV/Å, on 4 k-points and with a Gaussian smearing of 0.25 eV. Those runs had no spin. For some lesser hop it found only a path that stays under the route's top, and no saddle. Hops in which atoms pass from site to site in a ring round the cell, or that take an antisite about half its width from the rest of the defect, were left out. Each relaxed hop was traced from end to end, in steps that move no atom by more than about 1 Å, so a short one may have no points but its ends and its top. No frequencies were calculated. Each energy is a single point on 24 k-points, with a search for lower electronic states, extrapolated from a smearing of 0.15 eV. There the program solves a few k-points and interpolates to the rest, and the search's trials take a coarser mesh. The other methods are such single points on r²SCAN's deciding structures, on 24 k-points, scaled to their own volume of MoSi2: PBEsol (300 eV, lengths × 0.9978) and RPBE (300 eV, lengths × 1.0101). Lengths, charges and moments are r²SCAN's. A route is a chain of hops that carries the defect on without end, at least partly along the named direction, and its migration barrier is its highest point over that defect's lowest form. Either element could hop into the vacancy, making antisites near it (up to three in the search's starts), so the defect is any such group that lacks one Mo atom, and it travels whole. Routes that need a second vacancy are left out. The clean boundary has the crystal's composition, and a strongly bound defect may mean that a real one doesn't. Each migration barrier counts from the lowest state in its own cell, so where the boundary binds the mover it can have a higher one than the crystal and still carry more.", "known_errors": "In random cases without a gap, a second search, twice as hard and on another potential, changed the easiest direction's value by 0.03 eV on average (2% of the mean value), and by over 0.1 eV in 4 of 32, and the other direction's by 0.02 eV on average (1% of the mean value), and by over 0.1 eV in 3 of 32. In tests, mostly of metals' grain boundaries, a new search in a cell of about twice the area changed the easiest direction's value by 0.15 eV on average (8% of the mean value), and by over 0.1 eV in 7 of 12, and the other direction's by 0.13 eV on average (6% of the mean value), and by over 0.1 eV in 3 of 11. One ordered boundary or interface at 0 K isn't a real one, which is more disordered and has many routes. In MoSi2 and WSi2 a defect's energy can converge slowly with the cell's size. So a weak binding's sign may differ at a lower coverage. ", "lab_check": "Too few measurements could be compared to pass or fail our migration barriers in conducting compounds. The mean error of r²SCAN was 1.56 eV for 3 loosely measured activation energies of guests in films of TiN (205% of their size, with all of ours too high). Such measurements disagree widely, and a film may have open gaps between its grains.", "clean_boundary": {"method": "r²SCAN", "crystal": "C11b", "disorientation_deg": 78.4, "energy_J_m2": 0.788, "excess_volume_A": -0.0, "work_of_separation_J_m2": 4.03, "roomiest_hole_radius_A": 1.75, "roomiest_hole_radius_in_the_bulk_A": 1.73, "repeat_in_coincidence_cells": 1, "found_by": "A search of 3,470 trials on interatomic potentials, ranked by the learned PET-MAD, varied the grains' slide, the boundary's number of atoms and its repeat, at the crystal's composition. r²SCAN relaxed the lowest candidates, and this is the lowest of those that ended soundly, or the simplest that ties with it."}, "in_the_perfect_crystal": [{"defect": "the Mo vacancy", "searched": {"PET-MAD": {"starts": 284, "forms": 222, "paths": 135}, "r²SCAN": {"forms": 8, "paths": 4, "further_tops_looked_at": 9}}, "forms": [{"form": "A", "emptiest_Mo_site_before_it_was_emptied": {"neighbours_A": {"Si": [2.6, 2.6, 2.6, 2.6, 2.6, 2.6, 2.6, 2.6, 2.62, 2.62], "Mo": [3.2, 3.2, 3.2, 3.2]}, "next_atom_beyond_those_A": 4.14, "Voronoi_volume_A3": 13.3}, "nearest_atom_to_that_site_now_A": 2.54, "over_the_lowest_form_eV": {"r²SCAN": 0.0}}, {"form": "B", "antisites": ["Si on Mo, 2.6 Å from the empty site"], "element_of_the_empty_site": "Si", "emptiest_Si_site_before_it_was_emptied": {"neighbours_A": {"Si": [2.58, 2.63, 2.63, 2.63, 2.63, 3.2, 3.2, 3.2, 3.2], "Mo": [2.6, 2.6, 2.6, 2.6, 2.62]}, "next_atom_beyond_those_A": 4.11, "Voronoi_volume_A3": 13.4}, "nearest_atom_to_that_site_now_A": 2.43, "over_the_lowest_form_eV": {"r²SCAN": 2.74}}, {"form": "C", "antisites": ["Si on Mo, 5.2 Å from the empty site"], "element_of_the_empty_site": "Si", "emptiest_Si_site_before_it_was_emptied": {"neighbours_A": {"Si": [2.58, 2.63, 2.63, 2.63, 2.63, 3.2, 3.2, 3.2, 3.2], "Mo": [2.6, 2.6, 2.6, 2.6, 2.62]}, "next_atom_beyond_those_A": 4.11, "Voronoi_volume_A3": 13.4}, "nearest_atom_to_that_site_now_A": 1.96, "over_the_lowest_form_eV": {"r²SCAN": 2.91}}, {"form": "D", "antisites": ["Si on Mo, 4.1 Å from the empty site"], "element_of_the_empty_site": "Si", "emptiest_Si_site_before_it_was_emptied": {"neighbours_A": {"Si": [2.58, 2.63, 2.63, 2.63, 2.63, 3.2, 3.2, 3.2, 3.2], "Mo": [2.6, 2.6, 2.6, 2.6, 2.62]}, "next_atom_beyond_those_A": 4.11, "Voronoi_volume_A3": 13.4}, "nearest_atom_to_that_site_now_A": 2.43, "over_the_lowest_form_eV": {"r²SCAN": 3.08}}, {"form": "E", "antisites": ["Si on Mo, 5.2 Å from the empty site"], "element_of_the_empty_site": "Si", "emptiest_Si_site_before_it_was_emptied": {"neighbours_A": {"Si": [2.58, 2.63, 2.63, 2.63, 2.63, 3.2, 3.2, 3.2, 3.2], "Mo": [2.6, 2.6, 2.6, 2.6, 2.62]}, "next_atom_beyond_those_A": 4.11, "Voronoi_volume_A3": 13.4}, "nearest_atom_to_that_site_now_A": 2.47, "over_the_lowest_form_eV": {"r²SCAN": 3.1}}, {"form": "F", "antisites": ["Si on Mo, 5.2 Å from the empty site"], "element_of_the_empty_site": "Si", "emptiest_Si_site_before_it_was_emptied": {"neighbours_A": {"Si": [2.58, 2.63, 2.63, 2.63, 2.63, 3.2, 3.2, 3.2, 3.2], "Mo": [2.6, 2.6, 2.6, 2.6, 2.62]}, "next_atom_beyond_those_A": 4.11, "Voronoi_volume_A3": 13.4}, "nearest_atom_to_that_site_now_A": 2.29, "over_the_lowest_form_eV": {"r²SCAN": 3.38}}, {"form": "G", "antisites": ["Si on Mo, 3.2 Å from the empty site"], "atoms_between_sites": ["Mo"], "element_of_the_empty_site": "Mo", "emptiest_Mo_site_before_it_was_emptied": {"neighbours_A": {"Si": [2.6, 2.6, 2.6, 2.6, 2.6, 2.6, 2.6, 2.6, 2.62, 2.62], "Mo": [3.2, 3.2, 3.2, 3.2]}, "next_atom_beyond_those_A": 4.14, "Voronoi_volume_A3": 13.3}, "nearest_atom_to_that_site_now_A": 1.99, "over_the_lowest_form_eV": {"r²SCAN": 4.78}}, {"form": "H", "antisites": ["Si on Mo, 2.6 Å from the empty site", "Si on Mo, 2.6 Å from the empty site"], "atoms_between_sites": ["Mo"], "element_of_the_empty_site": "Si", "emptiest_Si_site_before_it_was_emptied": {"neighbours_A": {"Si": [2.58, 2.63, 2.63, 2.63, 2.63, 3.2, 3.2, 3.2, 3.2], "Mo": [2.6, 2.6, 2.6, 2.6, 2.62]}, "next_atom_beyond_those_A": 4.11, "Voronoi_volume_A3": 13.4}, "nearest_atom_to_that_site_now_A": 2.28, "over_the_lowest_form_eV": {"r²SCAN": 5.22}}], "main_hops": [{"hop": 1, "between_forms": ["H", "G"], "atoms_that_move_A": [["Si", 1.85]], "Si_at_the_top": {"neighbours_A": {"Si": [2.39, 2.46, 2.56, 2.6, 2.83, 2.93, 2.97], "Mo": [2.41, 2.78]}, "next_atom_beyond_those_A": 3.01, "Voronoi_volume_A3": 15.1, "Bader_charge_e": -0.02}, "top": "Its higher end, as no barrier was found between the two.", "top_over_its_two_ends_eV": {"r²SCAN": [0.0, 0.44]}, "top_over_the_lowest_form_eV": {"r²SCAN": 5.22}}, {"hop": 2, "between_forms": ["G", "D"], "atoms_that_move_A": [["Si", 2.34], ["Mo", 2.0]], "Si_at_the_top": {"neighbours_A": {"Mo": [2.56, 2.61, 2.62, 2.63, 2.69], "Si": [2.57, 2.58, 2.6, 2.68, 3.08, 3.1, 3.22, 3.31]}, "next_atom_beyond_those_A": 3.98, "Voronoi_volume_A3": 14.5, "Bader_charge_e": -0.09}, "top_over_its_two_ends_eV": {"r²SCAN": [1.12, 2.83]}, "top_over_the_lowest_form_eV": {"r²SCAN": 5.9}}], "lowest_route_in_any_direction": {"hops_in_a_repeat": 4, "repeat_A": 3.2, "highest_hop": 2, "migration_barrier_eV": {"r²SCAN": 5.9, "PBEsol": 5.62, "RPBE": 5.33}}}], "at_the_boundary": [{"defect": "the Mo vacancy", "searched": {"PET-MAD": {"starts": 785, "forms": 267, "paths": 889}, "r²SCAN": {"forms": 24, "paths": 25, "further_tops_looked_at": 22}}, "forms": [{"form": "A", "emptiest_Mo_site_before_it_was_emptied": {"height_A": 2.02, "neighbours_A": {"Si": [2.58, 2.59, 2.59, 2.59, 2.62, 2.63, 2.63, 2.63, 2.64, 2.66], "Mo": [3.19, 3.2, 3.2, 3.2]}, "next_atom_beyond_those_A": 4.04, "Voronoi_volume_A3": 13.4}, "nearest_atom_to_that_site_now_A": 2.44, "over_the_lowest_form_eV": {"r²SCAN": 0.0}}, {"form": "B", "emptiest_Mo_site_before_it_was_emptied": {"height_A": 4.04, "neighbours_A": {"Si": [2.6, 2.6, 2.6, 2.6, 2.61, 2.61, 2.61, 2.61, 2.62, 2.63], "Mo": [3.19, 3.2, 3.2, 3.2]}, "next_atom_beyond_those_A": 4.11, "Voronoi_volume_A3": 13.3}, "nearest_atom_to_that_site_now_A": 2.53, "over_the_lowest_form_eV": {"r²SCAN": 0.88}}, {"form": "C", "emptiest_Mo_site_before_it_was_emptied": {"height_A": 0.0, "neighbours_A": {"Si": [2.57, 2.57, 2.58, 2.58, 2.59, 2.59, 2.61, 2.61, 2.63, 2.63], "Mo": [3.2, 3.2, 3.2, 3.2]}, "next_atom_beyond_those_A": 4.1, "Voronoi_volume_A3": 13.1}, "nearest_atom_to_that_site_now_A": 2.33, "over_the_lowest_form_eV": {"r²SCAN": 0.99}}, {"form": "D", "antisites": ["Si on Mo, 2.6 Å from the empty site"], "element_of_the_empty_site": "Si", "emptiest_Si_site_before_it_was_emptied": {"height_A": 2.02, "neighbours_A": {"Si": [2.57, 2.62, 2.62, 2.62, 2.63, 3.17, 3.19, 3.2, 3.2], "Mo": [2.59, 2.59, 2.62, 2.63, 2.63]}, "next_atom_beyond_those_A": 4.04, "Voronoi_volume_A3": 13.3}, "nearest_atom_to_that_site_now_A": 2.42, "over_the_lowest_form_eV": {"r²SCAN": 2.09}}, {"form": "E", "antisites": ["Si on Mo, 2.6 Å from the empty site"], "element_of_the_empty_site": "Si", "emptiest_Si_site_before_it_was_emptied": {"height_A": 0.0, "neighbours_A": {"Mo": [2.58, 2.58, 2.64, 2.64], "Si": [2.58, 2.58, 2.63, 2.63, 2.69, 2.69, 3.17, 3.17, 3.2, 3.2]}, "next_atom_beyond_those_A": 4.03, "Voronoi_volume_A3": 13.5}, "nearest_atom_to_that_site_now_A": 2.46, "over_the_lowest_form_eV": {"r²SCAN": 2.18}}, {"form": "F", "antisites": ["Si on Mo, 4.1 Å from the empty site"], "element_of_the_empty_site": "Si", "emptiest_Si_site_before_it_was_emptied": {"height_A": 0.0, "neighbours_A": {"Mo": [2.58, 2.58, 2.64, 2.64], "Si": [2.58, 2.58, 2.63, 2.63, 2.69, 2.69, 3.17, 3.17, 3.2, 3.2]}, "next_atom_beyond_those_A": 4.03, "Voronoi_volume_A3": 13.5}, "nearest_atom_to_that_site_now_A": 2.45, "over_the_lowest_form_eV": {"r²SCAN": 2.44}}, {"form": "G", "antisites": ["Si on Mo, 2.6 Å from the empty site"], "element_of_the_empty_site": "Si", "emptiest_Si_site_before_it_was_emptied": {"height_A": 4.06, "neighbours_A": {"Si": [2.57, 2.62, 2.62, 2.63, 2.63, 3.2, 3.2, 3.2, 3.2], "Mo": [2.6, 2.6, 2.61, 2.61, 2.63]}, "next_atom_beyond_those_A": 4.1, "Voronoi_volume_A3": 13.4}, "nearest_atom_to_that_site_now_A": 2.42, "over_the_lowest_form_eV": {"r²SCAN": 2.49}}, {"form": "H", "antisites": ["Si on Mo, 2.6 Å from the empty site"], "element_of_the_empty_site": "Si", "emptiest_Si_site_before_it_was_emptied": {"height_A": 0.0, "neighbours_A": {"Mo": [2.58, 2.58, 2.64, 2.64], "Si": [2.58, 2.58, 2.63, 2.63, 2.69, 2.69, 3.17, 3.17, 3.2, 3.2]}, "next_atom_beyond_those_A": 4.03, "Voronoi_volume_A3": 13.5}, "nearest_atom_to_that_site_now_A": 2.46, "over_the_lowest_form_eV": {"r²SCAN": 2.63}}, {"form": "I", "antisites": ["Si on Mo, 3.2 Å from the empty site"], "atoms_between_sites": ["Mo"], "element_of_the_empty_site": "Mo", "emptiest_Mo_site_before_it_was_emptied": {"height_A": 2.02, "neighbours_A": {"Si": [2.58, 2.59, 2.59, 2.59, 2.62, 2.63, 2.63, 2.63, 2.64, 2.66], "Mo": [3.19, 3.2, 3.2, 3.2]}, "next_atom_beyond_those_A": 4.04, "Voronoi_volume_A3": 13.4}, "nearest_atom_to_that_site_now_A": 1.95, "over_the_lowest_form_eV": {"r²SCAN": 2.83}}, {"form": "J", "antisites": ["Si on Mo, 2.6 Å from the empty site", "Si on Mo, 2.6 Å from the empty site"], "atoms_between_sites": ["Mo"], "element_of_the_empty_site": "Si", "emptiest_Si_site_before_it_was_emptied": {"height_A": 2.02, "neighbours_A": {"Si": [2.57, 2.62, 2.62, 2.62, 2.63, 3.17, 3.19, 3.2, 3.2], "Mo": [2.59, 2.59, 2.62, 2.63, 2.63]}, "next_atom_beyond_those_A": 4.04, "Voronoi_volume_A3": 13.3}, "nearest_atom_to_that_site_now_A": 2.33, "over_the_lowest_form_eV": {"r²SCAN": 3.08}}, {"form": "K", "antisites": ["Si on Mo, 2.6 Å from the empty site", "Si on Mo, 2.6 Å from the empty site"], "atoms_between_sites": ["Mo"], "element_of_the_empty_site": "Si", "emptiest_Si_site_before_it_was_emptied": {"height_A": 4.06, "neighbours_A": {"Si": [2.57, 2.62, 2.62, 2.63, 2.63, 3.2, 3.2, 3.2, 3.2], "Mo": [2.6, 2.6, 2.61, 2.61, 2.63]}, "next_atom_beyond_those_A": 4.1, "Voronoi_volume_A3": 13.4}, "nearest_atom_to_that_site_now_A": 1.82, "over_the_lowest_form_eV": {"r²SCAN": 5.1}}, {"form": "L", "antisites": ["Si on Mo, 4.5 Å from the empty site"], "atoms_between_sites": ["Mo"], "element_of_the_empty_site": "Mo", "emptiest_Mo_site_before_it_was_emptied": {"height_A": 2.02, "neighbours_A": {"Si": [2.58, 2.59, 2.59, 2.59, 2.62, 2.63, 2.63, 2.63, 2.64, 2.66], "Mo": [3.19, 3.2, 3.2, 3.2]}, "next_atom_beyond_those_A": 4.04, "Voronoi_volume_A3": 13.4}, "nearest_atom_to_that_site_now_A": 2.11, "over_the_lowest_form_eV": {"r²SCAN": 5.2}}, {"form": "M", "antisites": ["Si on Mo, 4.5 Å from the empty site"], "atoms_between_sites": ["Mo"], "element_of_the_empty_site": "Mo", "emptiest_Mo_site_before_it_was_emptied": {"height_A": 4.04, "neighbours_A": {"Si": [2.6, 2.6, 2.6, 2.6, 2.61, 2.61, 2.61, 2.61, 2.62, 2.63], "Mo": [3.19, 3.2, 3.2, 3.2]}, "next_atom_beyond_those_A": 4.11, "Voronoi_volume_A3": 13.3}, "nearest_atom_to_that_site_now_A": 2.38, "over_the_lowest_form_eV": {"r²SCAN": 5.65}}], "main_hops": [{"hop": 1, "between_forms": ["J", "I"], "atoms_that_move_A": [["Si", 1.76]], "Si_at_the_top": {"height_A": 2.0, "neighbours_A": {"Si": [2.36, 2.45, 2.48, 2.79, 2.86], "Mo": [2.45, 2.67]}, "next_atom_beyond_those_A": 3.01, "Voronoi_volume_A3": 15.6, "Bader_charge_e": -0.03}, "top_over_its_two_ends_eV": {"r²SCAN": [0.04, 0.29]}, "top_over_the_lowest_form_eV": {"r²SCAN": 3.12}}, {"hop": 2, "between_forms": ["J", "A"], "atoms_that_move_A": [["Si", 2.92], ["Si", 2.35], ["Mo", 2.07]], "Si_at_the_top": {"height_A": 2.33, "neighbours_A": {"Si": [2.41, 2.5, 2.55, 2.67, 2.71, 2.72, 2.78, 2.81, 3.12], "Mo": [2.45, 2.9, 3.0]}, "next_atom_beyond_those_A": 3.58, "Voronoi_volume_A3": 13.8, "Bader_charge_e": -0.01}, "top_over_its_two_ends_eV": {"r²SCAN": [1.24, 4.33]}, "top_over_the_lowest_form_eV": {"r²SCAN": 4.33}}, {"hop": 3, "between_forms": ["A", "B"], "atoms_that_move_A": [["Mo", 3.19]], "Mo_at_the_top": {"height_A": 3.22, "neighbours_A": {"Si": [2.32, 2.35, 2.42, 2.47, 2.74, 2.78]}, "next_atom_beyond_those_A": 3.22, "Voronoi_volume_A3": 17.2, "Bader_charge_e": -0.02}, "top_over_its_two_ends_eV": {"r²SCAN": [6.47, 5.59]}, "top_over_the_lowest_form_eV": {"r²SCAN": 6.47}}, {"hop": 4, "between_forms": ["M", "K"], "atoms_that_move_A": [["Si", 3.02], ["Mo", 1.06]], "Si_at_the_top": {"height_A": 2.92, "neighbours_A": {"Si": [2.15, 2.27, 2.58], "Mo": [2.36, 2.75]}, "next_atom_beyond_those_A": 2.8, "Voronoi_volume_A3": 15.4}, "top_over_its_two_ends_eV": {"r²SCAN": [1.31, 1.86]}, "top_over_the_lowest_form_eV": {"r²SCAN": 6.96}}, {"hop": 5, "between_forms": ["M", "G"], "atoms_that_move_A": [["Mo", 2.54]], "Mo_at_the_top": {"height_A": 3.85, "neighbours_A": {"Si": [2.36, 2.51, 2.55, 2.63, 2.63, 2.76], "Mo": [2.63, 2.84]}, "next_atom_beyond_those_A": 3.09, "Voronoi_volume_A3": 15.7, "Bader_charge_e": 0.2}, "top_over_its_two_ends_eV": {"r²SCAN": [1.58, 4.74]}, "top_over_the_lowest_form_eV": {"r²SCAN": 7.24}}, {"hop": 6, "between_forms": ["B", "L"], "atoms_that_move_A": [["Si", 3.01], ["Mo", 2.77]], "Si_at_the_top": {"height_A": 4.19, "neighbours_A": {"Si": [2.34, 2.56, 2.67, 2.74, 2.86, 2.87], "Mo": [2.4, 2.67, 2.69]}, "next_atom_beyond_those_A": 3.01, "Voronoi_volume_A3": 14.6, "Bader_charge_e": -0.01}, "top_over_its_two_ends_eV": {"r²SCAN": [6.43, 2.1]}, "top_over_the_lowest_form_eV": {"r²SCAN": 7.31}}], "lowest_route_along_[010]": {"hops_in_a_repeat": 3, "repeat_A": {"[010]": 3.2, "[-301]": 0.0}, "highest_hop": 2, "migration_barrier_eV": {"r²SCAN": 4.33, "PBEsol": 4.17, "RPBE": 3.91}}, "lowest_route_along_[-301]": {"hops_in_a_repeat": 7, "repeat_A": {"[010]": 1.6, "[-301]": 6.19}, "highest_hop": 6, "migration_barrier_eV": {"r²SCAN": 7.31, "PBEsol": 6.93, "RPBE": 6.58}}}], "result": {"in the perfect crystal": {"migration_barrier_eV": {"r²SCAN": 5.9, "PBEsol": 5.62, "RPBE": 5.33}}, "along [010]": {"migration_barrier_eV": {"r²SCAN": 4.33, "PBEsol": 4.17, "RPBE": 3.91}}, "along [-301]": {"migration_barrier_eV": {"r²SCAN": 7.31, "PBEsol": 6.93, "RPBE": 6.58}}, "segregation_energy_eV_negative_if_bound": {"r²SCAN": -0.97, "PBEsol": -0.88, "RPBE": -0.84}, "easiest_top_over_the_lowest_state_in_the_perfect_crystal_eV": {"r²SCAN": 3.36, "PBEsol": 3.29, "RPBE": 3.06}, "easiest_direction_less_the_perfect_crystal_eV": {"r²SCAN": -1.58, "PBEsol": -1.45, "RPBE": -1.42}, "agreement": "The methods agree on the sign. In r²SCAN, PBEsol and RPBE the migration barrier is lower along the boundary. They span 0.16 eV, or 10% of the largest.", "with_the_segregation_energy_counted": {"about": "That difference plus the segregation energy is the change in the activation energy of the flux that this defect carries, while it's dilute and in equilibrium with the perfect crystal. A strongly bound one soon fills its sites, and then gains less. Another defect may carry more.", "easiest_direction_less_the_perfect_crystal_eV": {"r²SCAN": -2.54, "PBEsol": -2.33, "RPBE": -2.27}, "agreement": "The methods agree on the sign. In r²SCAN, PBEsol and RPBE that flux has a lower activation energy along the boundary. They span 0.27 eV, or 11% of the largest."}, "log10_rates": {"about": "The common logarithm of (kT/h) exp(−E/kT), per second, with that migration barrier as E. The prefactor is assumed, and entropies and correlation are left out, so it may be off by a few powers of ten. It's for a defect that is already there.", "at_100_C": {"easiest direction": {"r²SCAN": -45.6, "PBEsol": -43.4, "RPBE": -39.9, "spread": 5.7}, "perfect crystal": {"r²SCAN": -66.8, "PBEsol": -63.0, "RPBE": -59.1, "spread": 7.7}}, "at_400_C": {"easiest direction": {"r²SCAN": -19.3, "PBEsol": -18.1, "RPBE": -16.1, "spread": 3.2}, "perfect crystal": {"r²SCAN": -31.0, "PBEsol": -28.9, "RPBE": -26.8, "spread": 4.2}}}}, "structures": {"of": "the Mo vacancy, at the boundary, relaxed in r²SCAN", "cell_A": [[8.0044, 6.1925, 0.0], [-8.0044, 6.1925, 0.0], [0.0, 0.0, 24.2458]], "boundary_at_z_A": 12.12, "symbols": "Si Si Si Si Si Si Si Si Si Si Mo Mo Mo Mo Mo Si Si Si Si Si Si Si Si Si Si Si Si Si Si Si Si Si Si Si Si Si Si Si Si Si Si Si Si Si Si Si Si Si Si Si Si Si Si Si Si Si Si Si Si Si Si Si Si Si Si Si Si Si Si Si Si Si Si Si Si Si Si Si Si Si Si Si Si Si Si Si Si Si Si Si Si Si Si Si Si Si Si Si Si Si Si Si Si Si Si Si Si Si Si Si Si Si Si Si Si Si Si Si Si Si Si Si Si Si Si Mo Mo Mo Mo Mo Mo Mo Mo Mo Mo Mo Mo Mo Mo Mo Mo Mo Mo Mo Mo Mo Mo Mo Mo Mo Mo Mo Mo Mo Mo Mo Mo Mo Mo Mo Mo Mo Mo Mo Mo Mo Mo Mo Mo Mo Mo Mo Mo Mo Mo Mo Mo Mo Mo", "lowest_form_A": [[-2.4, 6.36, 0.0], [-4.0, 8.53, 0.0], [0.8, 6.36, 0.0], [-0.8, 8.53, 0.0], [2.4, 0.17, 0.0], [0.8, 2.33, 0.0], [4.0, 6.36, 0.0], [2.4, 8.53, 0.0], [7.2, 6.36, 0.0], [5.6, 8.53, 0.0], [-2.4, 10.54, 0.0], [0.8, 10.54, 0.0], [2.4, 4.34, 0.0], [4.0, 10.54, 0.0], [7.2, 10.54, 0.0], [-0.78, 10.11, 2.02], [-2.38, 12.19, 2.02], [-3.98, 7.63, 4.04], [-2.38, 9.72, 4.06], [-2.38, 11.35, 6.05], [-2.38, 7.23, 6.08], [-2.39, 8.86, 8.06], [-0.83, 10.94, 8.14], [-2.39, 6.39, 10.11], [-3.93, 8.53, 10.1], [-2.4, 12.28, 12.1], [-0.78, 10.05, 12.1], [-4.01, 8.47, 14.12], [-2.41, 6.39, 14.13], [-0.81, 10.96, 16.14], [-2.42, 8.87, 16.16], [-2.42, 7.24, 18.17], [-2.42, 11.35, 18.19], [-2.42, 9.72, 20.19], [-4.02, 7.63, 20.21], [-2.42, 12.19, 22.23], [-0.82, 10.11, 22.22], [2.42, 10.11, 2.02], [0.82, 12.19, 2.02], [-0.78, 7.63, 4.04], [0.82, 9.72, 4.06], [0.8, 11.33, 6.07], [0.83, 7.23, 6.09], [0.82, 8.86, 8.08], [2.41, 10.96, 8.09], [0.8, 6.42, 10.1], [-0.85, 8.53, 10.1], [0.8, 12.22, 12.13], [2.39, 10.06, 12.13], [-0.8, 8.47, 14.13], [0.79, 6.39, 14.14], [2.39, 10.95, 16.15], [0.79, 8.87, 16.17], [0.78, 7.24, 18.17], [0.78, 11.35, 18.2], [0.78, 9.72, 20.19], [-0.82, 7.63, 20.21], [0.78, 12.19, 22.23], [2.38, 10.11, 22.22], [4.02, 3.91, 2.02], [2.42, 6.0, 2.02], [0.82, 1.44, 4.03], [2.42, 3.52, 4.06], [2.44, 5.14, 6.07], [2.41, 1.04, 6.09], [2.41, 2.67, 8.08], [4.06, 4.74, 8.15], [2.42, 0.23, 10.1], [0.79, 2.25, 10.11], [2.4, 6.03, 12.12], [3.98, 3.86, 12.1], [0.79, 2.28, 14.14], [2.39, 0.2, 14.14], [3.98, 4.76, 16.14], [2.39, 2.67, 16.17], [2.38, 1.05, 18.17], [2.38, 5.15, 18.2], [2.38, 3.53, 20.19], [0.78, 1.44, 20.21], [2.38, 6.0, 22.23], [3.98, 3.92, 22.22], [5.62, 10.11, 2.02], [4.02, 12.19, 2.02], [2.42, 7.63, 4.03], [4.02, 9.71, 4.06], [4.02, 11.34, 6.05], [4.01, 7.23, 6.08], [4.01, 8.86, 8.07], [5.62, 10.94, 8.1], [4.13, 6.31, 10.13], [2.43, 8.44, 10.11], [3.99, 12.21, 12.11], [5.6, 10.07, 12.12], [2.39, 8.47, 14.14], [3.99, 6.4, 14.13], [5.59, 10.96, 16.15], [3.98, 8.87, 16.18], [3.99, 7.24, 18.17], [3.98, 11.35, 18.2], [3.98, 9.72, 20.19], [2.38, 7.63, 20.21], [3.98, 12.19, 22.23], [5.58, 10.11, 22.23], [8.82, 10.11, 2.02], [7.23, 12.19, 2.02], [5.62, 7.63, 4.03], [7.23, 9.71, 4.06], [7.22, 11.34, 6.05], [7.23, 7.23, 6.08], [7.23, 8.86, 8.07], [8.83, 10.96, 8.09], [7.1, 6.31, 10.14], [5.62, 8.49, 10.09], [7.21, 12.21, 12.11], [8.82, 10.06, 12.12], [5.59, 8.48, 14.14], [7.2, 6.41, 14.13], [8.79, 10.95, 16.15], [7.19, 8.87, 16.18], [7.19, 7.24, 18.17], [7.19, 11.35, 18.2], [7.18, 9.72, 20.19], [5.58, 7.63, 20.21], [7.18, 12.19, 22.23], [8.79, 10.11, 22.22], [-2.36, 8.05, 2.02], [-0.78, 11.77, 4.04], [-3.98, 9.29, 6.07], [-3.98, 6.81, 8.09], [-2.4, 8.02, 12.12], [-2.41, 10.55, 14.01], [-4.01, 6.82, 16.16], [-0.82, 9.29, 18.17], [-0.82, 11.78, 20.2], [-2.44, 8.06, 22.22], [0.84, 8.05, 2.02], [2.42, 11.77, 4.04], [-0.79, 9.29, 6.07], [-0.79, 6.81, 8.09], [0.79, 10.53, 10.12], [0.81, 8.04, 12.13], [0.79, 10.52, 14.16], [-0.82, 6.82, 16.16], [2.38, 9.29, 18.18], [2.38, 11.78, 20.2], [0.76, 8.06, 22.22], [2.44, 1.86, 2.02], [4.02, 5.58, 4.04], [0.82, 3.1, 6.06], [0.82, 0.61, 8.09], [2.45, 4.33, 10.12], [2.4, 1.85, 12.13], [2.38, 4.33, 14.16], [0.78, 0.62, 16.16], [3.99, 3.1, 18.17], [3.98, 5.58, 20.2], [2.36, 1.86, 22.22], [4.04, 8.05, 2.02], [5.62, 11.77, 4.04], [2.42, 9.29, 6.06], [2.41, 6.8, 8.09], [4.0, 10.53, 10.1], [4.0, 8.07, 12.13], [3.98, 10.53, 14.14], [2.39, 6.81, 16.16], [5.59, 9.29, 18.18], [5.58, 11.78, 20.2], [3.96, 8.06, 22.22], [7.24, 8.05, 2.02], [8.82, 11.77, 4.04], [5.62, 9.28, 6.07], [5.62, 6.81, 8.07], [7.25, 10.53, 10.1], [7.2, 8.07, 12.13], [7.18, 10.53, 14.14], [5.59, 6.8, 16.15], [8.79, 9.29, 18.18], [8.78, 11.78, 20.2], [7.16, 8.06, 22.22]], "top_of_the_easiest_route_A": [[-2.4, 6.36, 0.0], [-4.0, 8.53, 0.0], [0.8, 6.36, 0.0], [-0.8, 8.53, 0.0], [2.4, 0.17, 0.0], [0.8, 2.33, 0.0], [4.0, 6.36, 0.0], [2.4, 8.53, 0.0], [7.2, 6.36, 0.0], [5.6, 8.53, 0.0], [-2.4, 10.54, 0.0], [0.8, 10.54, 0.0], [2.4, 4.34, 0.0], [4.0, 10.54, 0.0], [7.2, 10.54, 0.0], [-0.82, 10.12, 2.02], [-2.43, 12.2, 2.01], [-4.04, 7.64, 4.02], [-2.44, 9.73, 4.04], [-2.38, 11.39, 5.99], [-2.45, 7.27, 6.09], [-2.51, 8.96, 8.12], [-0.86, 10.95, 8.18], [-2.43, 6.43, 10.14], [2.21, 4.47, 9.79], [-2.42, 12.24, 12.14], [-0.71, 10.02, 12.17], [-3.96, 8.43, 14.16], [-2.36, 6.36, 14.16], [-0.75, 10.93, 16.17], [-2.35, 8.84, 16.18], [-2.36, 7.22, 18.18], [-2.36, 11.33, 18.2], [-2.36, 9.7, 20.2], [-3.97, 7.62, 20.22], [-2.37, 12.18, 22.23], [-0.77, 10.1, 22.23], [2.37, 10.12, 2.02], [0.78, 12.2, 2.01], [-0.84, 7.65, 4.04], [0.76, 9.72, 4.07], [0.77, 11.35, 6.07], [0.77, 7.26, 6.08], [0.78, 8.89, 8.1], [2.39, 10.96, 8.11], [0.74, 6.47, 10.11], [-0.81, 8.52, 10.16], [0.81, 12.17, 12.14], [2.43, 10.04, 12.14], [-0.74, 8.43, 14.16], [0.85, 6.36, 14.14], [2.44, 10.93, 16.17], [0.85, 8.84, 16.19], [0.84, 7.22, 18.18], [0.84, 11.33, 18.21], [0.84, 9.7, 20.2], [-0.76, 7.62, 20.22], [0.83, 12.18, 22.23], [2.43, 10.1, 22.23], [3.97, 3.92, 2.01], [2.37, 6.01, 2.01], [0.77, 1.45, 4.02], [2.36, 3.54, 4.03], [2.32, 5.18, 5.99], [2.35, 1.04, 6.08], [2.33, 2.64, 8.02], [3.98, 4.91, 7.78], [2.41, 0.22, 10.13], [0.78, 2.21, 10.16], [2.57, 5.97, 11.96], [4.06, 3.83, 12.21], [0.82, 2.25, 14.15], [2.43, 0.17, 14.15], [4.05, 4.74, 16.15], [2.44, 2.66, 16.18], [2.44, 1.03, 18.18], [2.44, 5.14, 18.2], [2.44, 3.51, 20.2], [0.84, 1.43, 20.22], [2.43, 5.99, 22.23], [4.03, 3.91, 22.23], [5.57, 10.12, 2.02], [3.97, 12.2, 2.02], [2.36, 7.65, 4.03], [3.97, 9.72, 4.06], [3.97, 11.36, 6.06], [3.98, 7.26, 6.06], [3.99, 8.84, 8.09], [5.56, 10.96, 8.1], [-3.98, 8.6, 10.2], [2.48, 8.41, 10.12], [4.03, 12.18, 12.14], [5.62, 10.05, 12.13], [2.45, 8.44, 14.15], [4.03, 6.37, 14.15], [5.64, 10.93, 16.17], [4.04, 8.84, 16.19], [4.04, 7.22, 18.18], [4.04, 11.33, 18.21], [4.04, 9.7, 20.2], [2.44, 7.62, 20.22], [4.03, 12.18, 22.23], [5.63, 10.1, 22.23], [8.77, 10.12, 2.01], [7.17, 12.2, 2.01], [5.58, 7.65, 4.02], [7.16, 9.72, 4.04], [7.13, 11.38, 6.02], [7.18, 7.25, 6.07], [7.18, 8.87, 8.09], [8.66, 11.02, 7.98], [7.04, 6.3, 10.15], [5.55, 8.4, 10.11], [7.24, 12.17, 12.14], [8.81, 10.04, 12.14], [5.63, 8.45, 14.16], [7.25, 6.37, 14.16], [8.84, 10.92, 16.15], [7.24, 8.84, 16.19], [7.24, 7.22, 18.18], [7.24, 11.33, 18.21], [7.24, 9.7, 20.2], [5.64, 7.62, 20.22], [7.24, 12.18, 22.23], [8.84, 10.1, 22.23], [-2.46, 8.06, 2.02], [-0.82, 11.78, 4.03], [-4.05, 9.32, 6.04], [-4.02, 6.86, 8.11], [-2.35, 7.98, 12.17], [-2.32, 10.5, 14.12], [-3.96, 6.8, 16.18], [-0.76, 9.27, 18.2], [-0.76, 11.76, 20.21], [-2.35, 8.05, 22.23], [0.74, 8.06, 2.02], [2.37, 11.78, 4.05], [-0.85, 9.3, 6.09], [-0.85, 6.86, 8.11], [0.82, 10.5, 10.14], [0.85, 8.01, 12.14], [0.85, 10.5, 14.2], [-0.76, 6.79, 16.17], [2.44, 9.27, 18.2], [2.44, 11.76, 20.21], [0.86, 8.05, 22.23], [2.35, 1.87, 2.02], [3.96, 5.59, 4.02], [0.76, 3.12, 6.04], [0.79, 0.61, 8.11], [4.6, 4.93, 10.05], [2.42, 1.79, 12.16], [2.44, 4.31, 14.07], [0.84, 0.6, 16.18], [4.04, 3.08, 18.18], [4.04, 5.57, 20.21], [2.46, 1.86, 22.23], [3.95, 8.06, 2.02], [5.56, 11.79, 4.04], [2.37, 9.29, 6.07], [2.34, 6.8, 8.06], [4.01, 10.53, 10.09], [4.04, 8.05, 12.15], [4.04, 10.51, 14.16], [2.45, 6.77, 16.17], [5.64, 9.27, 18.2], [5.64, 11.76, 20.21], [4.06, 8.05, 22.23], [7.15, 8.06, 2.02], [8.76, 11.79, 4.03], [5.57, 9.31, 6.05], [5.63, 6.85, 8.0], [7.23, 10.53, 10.11], [7.23, 8.04, 12.15], [7.23, 10.5, 14.18], [5.64, 6.78, 16.17], [8.85, 9.28, 18.19], [8.84, 11.76, 20.21], [7.26, 8.05, 22.23]]}, "run_times": ["search for forms and paths on the learned potential PET-MAD, 2 runs (179 atoms): 726 to 15,031 s each on 16 vCPUs (AMD EPYC).", "r²SCAN relaxations of forms, paths and saddles in the DFT code, 83 runs (80 to 179 atoms): 115 to 7,404 s each on 8 vCPUs (AMD EPYC, AMD EPYC 9755, Intel Xeon).", "search for forms and paths on the learned potential PET-MAD, 35 runs (80 to 179 atoms): 4 to 3,808 s each on 8 vCPUs (AMD EPYC, Intel Xeon).", "r²SCAN single point, with a search for lower electronic states, in the DFT code, 12 runs (179 to 180 atoms): 557 to 1,308 s each on 16 vCPUs (AMD EPYC, AMD EPYC 9755, Intel Xeon, Intel Xeon 6975P-C).", "r²SCAN single point, with a search for lower electronic states, in the DFT code, 10 runs (179 to 432 atoms): 30 to 71 s each on one H100.", "PBEsol stresses of the perfect crystal, for its lattice, in the DFT code (3 atoms): 20 s on 16 vCPUs (AMD EPYC).", "PBEsol single point, with a search for lower electronic states, in the DFT code, 5 runs (179 to 432 atoms): 20 to 35 s each on one H100.", "RPBE stresses of the perfect crystal, for its lattice, in the DFT code (3 atoms): 19 s on 16 vCPUs (AMD EPYC).", "RPBE single point, with a search for lower electronic states, in the DFT code, 5 runs (179 to 432 atoms): 19 to 32 s each on one H100.", "PBEsol single point, with a search for lower electronic states, in the DFT code (180 atoms): 156 s on 16 vCPUs (AMD EPYC).", "RPBE single point, with a search for lower electronic states, in the DFT code (180 atoms): 185 s on 16 vCPUs (AMD EPYC).", "r²SCAN single point, with a search for lower electronic states, in the DFT code, 11 runs (80 to 81 atoms): 213 to 501 s each on 8 vCPUs (AMD EPYC).", "PBEsol single point, with a search for lower electronic states, in the DFT code, 4 runs (80 to 81 atoms): 78 to 147 s each on 8 vCPUs (AMD EPYC, Intel Xeon).", "RPBE single point, with a search for lower electronic states, in the DFT code, 4 runs (80 to 81 atoms): 91 to 142 s each on 8 vCPUs (AMD EPYC).", "r²SCAN relaxation (80 atoms): 47 s on 8 vCPUs (AMD EPYC).", "rev-vdW-DF2 stresses of the perfect crystal, for its lattice, in the DFT code (3 atoms): 36 s on 16 vCPUs (Intel Xeon).", "rev-vdW-DF2 single point, with a search for lower electronic states, in the DFT code, 2 runs (80 to 81 atoms): 110 to 112 s each on 8 vCPUs (AMD EPYC).", "r²SCAN relaxation (431 atoms): 21 s on one H100.", "rev-vdW-DF2 single point, with a search for lower electronic states, in the DFT code, 2 runs (431 to 432 atoms): 30 to 34 s each on one H100."]}